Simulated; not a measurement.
{"material": "P2₁3 PdGa(100) on C2/m In₂Si₂O₇(010)", "family": "metals on semiconductors and insulators", "design": {"substrate": "In2Si2O7", "film": "PdGa", "fit": 1}, "method": "One abrupt interface between two stoichiometric slabs in vacuum, at 0 K, with the film strained to the substrate. Indices are on the axes of each space group's standard setting. Each crystal was relaxed beforehand in r²SCAN+rVV10 in VASP. The learned potential PET-MAD ranked its faces and endings, and with D3 chose the arrangement, and but for magnetic metals and some other magnets set the film's thinning and inner displacements and each slab's far face, which DFT holds as they are. r²SCAN+rVV10 in our DFT code (PAW, 480 eV, dipole correction) relaxed up to 6 Å on each side of the interface, and the same atoms of each slab alone, for up to three pairs of endings. The values are those of the pair with the highest work of separation less the cost of its two cuts, which is the potential's less what the bare slabs gain in DFT. Band edges are those of the unstrained bulk crystals in HSE06, plus any spin–orbit shift from r²SCAN in VASP, lined up by the atoms' potentials in each slab's middle, and followed to the interface along any field there.", "check_against_measurements": {"summary": "The barriers were compared with published measurements on 249 pairs, whatever face was measured and with a pair's two barriers related by its measured gap, and were 0.45 eV off for electrons and 0.53 for holes (root mean square), with the largest misses on wide gaps. Their differences between two substrates under one metal beat predicting none, though for electrons only narrowly without the gaps of over 5 eV, but those between two metals on one substrate didn't: they were 0.44 eV off against 0.38, though 70% of those measured at 0.2 eV or more had the right sign. The works were compared with those of 62 pairs, mostly from liquid drops on ceramics or glass and then raised by 28% (the median by which the solid metals' calculated surface energies exceed their liquids' measured surface tensions), and were 0.76 J/m² too high on average, most of all on nitrides, SiC and diamond, and their differences were worse than predicting none (1.04 against 0.54 J/m²). The dipole is unchecked. Where two metals' barriers were calculated to differ by 0.65 eV or more, the measured difference was typically a third of that, so a ranking of metals is the calculation's, and may not hold in real contacts. The 25 electron barriers that were calculated at 0.6 eV or less, with 1.5 eV or more for holes, were 0.5 eV too low on average. About a fifth of the library was added after this comparison: most of its magnets, ordered alloys and semimetals, every crystal of over 24 atoms, and those with Pr, Nd or a noble gas. Eleven electron barriers with those metals, seven of them Cr's, were then 0.77 eV off, or 0.43 without Cr on BN, which was 2.2 eV too low. Three more were stopped unfinished.", "properties": {"electron barrier": {"bar": "missed, with an error in a change of substrate of 0.63 eV, against a bar of 0.40 and 1.31 for predicting no change", "least_change_taken_as_resolved": "0.65 eV"}, "hole barrier": {"bar": "missed, with an error in a change of substrate of 0.80 eV, against a bar of 0.40 and 1.71 for predicting no change", "least_change_taken_as_resolved": "0.8 eV"}}, "failed": {"a barrier's change between two metals on one substrate": "an error of 0.44 eV, against a bar of 0.40 and 0.38 for predicting no change", "work of separation": "an error in a change of 1.04 J/m², against a bar of 0.45 and 0.54 for predicting no change"}}, "known_limit": "Against measurements of liquid metals on crystals with a gap, this method's works of separation did worse than predicting no change. They are those of ideal, clean faces, and can be many times the measured ones, above all on diamond, SiC and nitrides.", "warnings": ["Nothing tests how far the two crystals would react in time, or whether this interface could be grown. Other faces, endings or oxygen contents can give very different values."], "caution": "Some of these results are doubtful; see the notes after them.", "substrate": {"formula": "In2Si2O7", "space_group": "C2/m", "lattice_lengths_A": [6.643, 8.621, 4.704], "face": "(010)", "cells_in_the_ending": 1, "outer_planes_before_relaxing": "In, O₂ at 0.3 Å, Si₂O₃ at 1.7 Å", "on_the_relaxed_bare_face": "each element's outermost atom lies at a depth of 0.0 Å for O, 0.1 Å for In and 1.4 Å for Si", "hse06_gap_eV": 4.78, "r2scan_rvv10_gap_without_spin_orbit_coupling_eV": 3.6, "spin_orbit_coupling_included": true, "bare_ionisation_energy_eV": 7.86, "bare_electron_affinity_eV": 3.08}, "film": {"formula": "PdGa", "space_group": "P2_13", "lattice_lengths_A": [4.889, 4.889, 4.889], "face": "(100)", "cells_in_the_ending": 1, "outer_planes_before_relaxing": "PdGa, PdGa at 1.0 Å, PdGa at 2.5 Å", "on_the_relaxed_bare_face": "each element's outermost atom lies at a depth of 0.0 Å for Ga and 0.0 Å for Pd", "note": "The lattice lengths are the unstrained crystal's, and the bare levels the strained film's.", "bare_work_function_eV": 4.42}, "fit": "4 cells of PdGa(100) on 3 of In₂Si₂O₇(010), with [010] along [001], in 91.4 Å² and 245 atoms; the film is strained by −0.4% and −4.0% in the plane and +2.6% along its normal", "values": {"electron_barrier_eV": 1.37, "hole_barrier_eV": 3.41, "work_of_separation_J_per_m2": 1.55, "shortest_distance_across_A": 1.86, "interface_dipole_eV": -0.04}, "standard_errors": {}, "definitions": {"electron_barrier_eV": "The substrate's conduction edge less the Fermi level.", "hole_barrier_eV": "The Fermi level less the substrate's valence edge.", "work_of_separation_J_per_m2": "The energy to part the interface into two relaxed slabs, with the film still strained.", "shortest_distance_across_A": "The shortest distance between an atom of the substrate and one of the film.", "interface_dipole_eV": "How far joining raises the film's levels against the substrate's, from where a common vacuum level puts them."}, "search": ["the learned potential PET-MAD, with D3's dispersion, relaxed 32 placings, and has a work of separation of 1.70 J/m² for this one", "In₂Si₂O₇ ends, before relaxing and in one cell of its face, in In, O₂ at 0.3 Å, Si₂O₃ at 1.7 Å", "PdGa ends, before relaxing and in one cell of its face, in PdGa, PdGa at 1.0 Å, PdGa at 2.5 Å", "PdGa is chiral, and the search may have laid it in either hand"], "other_endings": [], "bonding": "shortest distance across 1.86 Å (Ga–O, the film's atom first); contacts within 1.17 times their covalent radii and 0.7 Å of both atoms' shortest: Ga–O 4.4 per nm² at 1.86–2.00 Å, Pd–O 2.2 per nm² at 2.23–2.37 Å, Pd–In 4.4 per nm² at 2.49–3.00 Å, Ga–In 1.1 per nm² at 2.61 Å", "structure": {"cell_A": [[4.704, 0.0, 0.0], [0.298, 19.437, 0.0], [0.0, 0.0, 48.0]], "symbols": "In O O Si Si O O O O O In In O O Si Si O O O O O In In O O Si Si O O O O O In In O O Si Si O O O O O In In O O Si Si O O O O O In In O O Si Si O O O O O In In O O Si Si O O O O O In In O O Si Si O O O O O In In O O Si Si O O O O O In In O O Si Si O O O O O In In O O Si Si O O O O O In In O O Si Si O O O O O In In O O Si Si O O O O O In In O O Si Si O O O O O In In O O Si Si O O O O O In Pd Ga Ga Pd Pd Ga Ga Pd Pd Ga Ga Pd Pd Ga Ga Pd Pd Ga Ga Pd Pd Ga Ga Pd Pd Ga Ga Pd Pd Ga Ga Pd Pd Ga Ga Pd Pd Ga Ga Pd Pd Ga Ga Pd Pd Ga Ga Pd Pd Ga Ga Pd Pd Ga Ga Pd Pd Ga Ga Pd Pd Ga Ga Pd Pd Ga Ga Pd Pd Ga Ga Pd Pd Ga Ga Pd Pd Ga Ga Pd", "substrate_atoms": 165, "positions_from_the_learned_potential_A": [[3.97, 3.24, 7.56], [0.71, 1.8, 7.45], [2.52, 4.68, 7.44], [1.68, 5.08, 8.79], [1.56, 1.4, 8.8], [2.35, 0.0, 8.55], [0.44, 4.04, 9.07], [2.79, 2.44, 9.07], [2.6, 5.06, 10.15], [0.63, 1.42, 10.15], [3.97, 3.24, 10.65], [4.7, 0.0, 11.56], [4.64, 4.77, 11.92], [3.3, 1.71, 11.91], [2.36, 1.81, 13.24], [0.87, 4.67, 13.24], [1.62, 3.24, 13.24], [1.17, 0.71, 13.24], [2.07, 5.77, 13.24], [3.29, 1.72, 14.59], [4.65, 4.76, 14.59], [0.0, 0.0, 14.9], [3.97, 3.24, 15.89], [0.68, 1.52, 16.21], [2.55, 4.96, 16.21], [1.63, 5.05, 17.55], [1.61, 1.43, 17.55], [2.35, 0.0, 17.55], [0.43, 3.95, 17.55], [2.8, 2.53, 17.55], [2.55, 4.96, 18.9], [0.68, 1.52, 18.9], [3.97, 3.24, 19.21], [0.0, 0.0, 20.2], [4.65, 4.76, 20.52], [3.29, 1.72, 20.52], [2.36, 1.81, 21.86], [0.87, 4.67, 21.86], [1.62, 3.24, 21.86], [1.17, 0.71, 21.86], [2.07, 5.77, 21.86], [3.29, 1.71, 23.22], [4.67, 4.77, 23.21], [5.0, 19.41, 23.54], [4.04, 3.24, 24.5], [0.68, 1.56, 24.88], [2.69, 4.92, 24.89], [1.63, 5.12, 26.11], [1.72, 1.43, 26.12], [0.83, 6.42, 25.6], [0.51, 3.96, 26.24], [2.92, 2.52, 26.18], [2.31, 5.38, 27.57], [0.99, 1.49, 27.59], [4.18, 3.0, 27.84], [2.5, 9.72, 7.56], [3.95, 8.28, 7.45], [1.05, 11.16, 7.44], [0.21, 11.56, 8.79], [4.79, 7.88, 8.8], [0.88, 6.48, 8.55], [3.68, 10.52, 9.07], [1.32, 8.92, 9.07], [1.13, 11.54, 10.15], [3.87, 7.9, 10.15], [2.5, 9.72, 10.65], [3.23, 6.48, 11.56], [3.17, 11.24, 11.92], [1.83, 8.19, 11.91], [0.89, 8.29, 13.24], [4.11, 11.15, 13.24], [4.85, 9.72, 13.24], [4.4, 7.19, 13.24], [0.6, 12.25, 13.24], [1.82, 8.19, 14.59], [3.19, 11.24, 14.59], [3.24, 6.48, 14.9], [2.5, 9.72, 15.89], [3.92, 8.0, 16.21], [1.08, 11.43, 16.21], [4.86, 11.53, 17.55], [0.14, 7.91, 17.55], [0.88, 6.48, 17.55], [3.67, 10.43, 17.55], [1.33, 9.01, 17.55], [1.08, 11.43, 18.9], [3.92, 8.0, 18.9], [2.5, 9.72, 19.21], [3.24, 6.48, 20.2], [3.19, 11.24, 20.52], [1.82, 8.19, 20.52], [0.89, 8.29, 21.86], [4.11, 11.15, 21.86], [4.85, 9.72, 21.86], [4.4, 7.19, 21.86], [0.6, 12.25, 21.86], [1.81, 8.2, 23.2], [3.2, 11.29, 23.21], [3.23, 6.47, 23.51], [2.5, 9.76, 24.42], [3.91, 8.12, 24.66], [1.15, 11.5, 24.92], [0.21, 11.56, 26.26], [0.18, 7.85, 25.91], [4.1, 12.94, 26.35], [3.75, 10.42, 26.13], [1.4, 8.91, 26.05], [1.13, 11.32, 27.6], [4.03, 7.76, 27.29], [2.62, 9.58, 27.63], [1.03, 16.2, 7.56], [2.48, 14.76, 7.45], [4.29, 17.64, 7.44], [3.44, 18.04, 8.79], [3.32, 14.36, 8.8], [4.12, 12.96, 8.55], [2.21, 17.0, 9.07], [4.56, 15.4, 9.07], [4.37, 18.01, 10.15], [2.4, 14.38, 10.15], [1.03, 16.2, 10.65], [1.77, 12.96, 11.56], [1.7, 17.72, 11.92], [0.36, 14.67, 11.91], [4.13, 14.77, 13.24], [2.64, 17.63, 13.24], [3.38, 16.2, 13.24], [2.94, 13.67, 13.24], [3.83, 18.73, 13.24], [0.35, 14.67, 14.59], [1.72, 17.72, 14.59], [1.77, 12.96, 14.9], [1.03, 16.2, 15.89], [2.45, 14.48, 16.21], [4.32, 17.91, 16.21], [3.4, 18.01, 17.55], [3.37, 14.39, 17.55], [4.12, 12.96, 17.55], [2.2, 16.91, 17.55], [4.57, 15.49, 17.55], [4.32, 17.91, 18.9], [2.45, 14.48, 18.9], [1.03, 16.2, 19.21], [1.77, 12.96, 20.2], [1.72, 17.72, 20.52], [0.35, 14.67, 20.52], [4.13, 14.77, 21.86], [2.64, 17.63, 21.86], [3.38, 16.2, 21.86], [2.94, 13.67, 21.86], [3.83, 18.73, 21.86], [0.33, 14.66, 23.22], [1.71, 17.71, 23.21], [1.76, 12.98, 23.52], [1.01, 16.17, 24.52], [2.39, 14.43, 24.93], [4.32, 17.84, 24.86], [3.34, 17.99, 26.17], [3.28, 14.34, 26.3], [2.41, 0.01, 25.94], [2.08, 16.96, 26.19], [4.47, 15.46, 26.2], [4.11, 17.95, 27.6], [2.36, 14.51, 27.62], [0.78, 16.31, 27.8], [4.33, 16.19, 40.49], [0.53, 18.59, 40.56], [1.99, 16.29, 39.71], [2.9, 18.69, 39.57], [0.28, 0.22, 38.06], [4.32, 17.2, 38.09], [2.59, 0.18, 37.13], [1.93, 17.24, 37.08], [4.25, 16.28, 35.66], [0.53, 18.75, 35.59], [1.95, 16.33, 34.66], [2.94, 18.72, 34.59], [0.33, 0.25, 33.11], [4.42, 17.22, 33.13], [2.7, 0.18, 32.03], [2.06, 17.25, 32.2], [4.55, 16.21, 30.68], [0.74, 18.79, 30.53], [2.25, 16.23, 29.9], [3.13, 18.58, 29.61], [4.25, 11.33, 40.49], [0.45, 13.73, 40.56], [1.91, 11.43, 39.71], [2.83, 13.83, 39.57], [0.5, 14.8, 38.06], [4.25, 12.34, 38.09], [2.82, 14.76, 37.13], [1.86, 12.38, 37.08], [4.18, 11.42, 35.66], [0.45, 13.89, 35.59], [1.86, 11.5, 34.63], [2.84, 13.86, 34.62], [0.53, 14.8, 33.15], [4.2, 12.36, 33.09], [2.86, 14.72, 32.11], [1.8, 12.38, 32.1], [3.99, 11.33, 30.65], [0.31, 13.73, 30.51], [1.54, 11.4, 29.5], [2.69, 13.72, 29.64], [4.18, 6.47, 40.49], [0.38, 8.87, 40.56], [1.84, 6.57, 39.71], [2.75, 8.97, 39.57], [0.43, 9.94, 38.06], [4.17, 7.48, 38.09], [2.74, 9.9, 37.13], [1.78, 7.52, 37.08], [4.1, 6.56, 35.66], [0.38, 9.03, 35.59], [1.78, 6.56, 34.67], [2.74, 8.99, 34.67], [0.37, 9.98, 33.2], [4.1, 7.48, 33.17], [2.68, 9.9, 32.27], [1.7, 7.5, 32.27], [4.1, 6.51, 30.79], [0.23, 8.96, 30.59], [3.17, 6.67, 28.56], [2.55, 8.78, 29.98], [4.11, 1.61, 40.49], [0.3, 4.01, 40.56], [1.76, 1.71, 39.71], [2.68, 4.11, 39.57], [0.35, 5.08, 38.06], [4.1, 2.62, 38.09], [2.67, 5.04, 37.13], [1.71, 2.67, 37.08], [4.03, 1.7, 35.66], [0.3, 4.17, 35.59], [1.72, 1.75, 34.61], [2.68, 4.11, 34.59], [0.29, 5.08, 33.17], [4.08, 2.62, 33.03], [2.56, 5.06, 32.08], [1.7, 2.61, 32.06], [4.11, 1.71, 30.5], [0.31, 4.23, 30.55], [1.78, 1.46, 29.39], [2.64, 3.98, 29.71]], "relaxed_positions_A": [[3.97, 3.24, 7.56], [0.71, 1.8, 7.45], [2.52, 4.68, 7.44], [1.68, 5.08, 8.79], [1.56, 1.4, 8.8], [2.35, 0.0, 8.55], [0.44, 4.04, 9.07], [2.79, 2.44, 9.07], [2.6, 5.06, 10.15], [0.63, 1.42, 10.15], [3.97, 3.24, 10.65], [4.7, 0.0, 11.56], [4.64, 4.77, 11.92], [3.3, 1.71, 11.91], [2.36, 1.81, 13.24], [0.87, 4.67, 13.24], [1.62, 3.24, 13.24], [1.17, 0.71, 13.24], [2.07, 5.77, 13.24], [3.29, 1.72, 14.59], [4.65, 4.76, 14.59], [0.0, 0.0, 14.9], [3.97, 3.24, 15.89], [0.68, 1.52, 16.21], [2.55, 4.96, 16.21], [1.63, 5.05, 17.55], [1.61, 1.43, 17.55], [2.35, 0.0, 17.55], [0.43, 3.95, 17.55], [2.8, 2.53, 17.55], [2.55, 4.96, 18.9], [0.68, 1.52, 18.9], [3.97, 3.24, 19.21], [0.0, 0.0, 20.2], [4.65, 4.76, 20.52], [3.29, 1.72, 20.52], [2.36, 1.81, 21.86], [0.87, 4.67, 21.86], [1.62, 3.24, 21.86], [1.17, 0.71, 21.86], [2.07, 5.77, 21.86], [3.3, 1.72, 23.21], [4.66, 4.76, 23.2], [5.0, 19.41, 23.55], [4.04, 3.24, 24.51], [0.68, 1.55, 24.88], [2.67, 4.91, 24.87], [1.61, 5.12, 26.1], [1.72, 1.42, 26.13], [0.81, 6.41, 25.55], [0.5, 3.95, 26.24], [2.92, 2.52, 26.18], [2.3, 5.4, 27.54], [1.0, 1.49, 27.61], [4.17, 2.98, 27.85], [2.5, 9.72, 7.56], [3.95, 8.28, 7.45], [1.05, 11.16, 7.44], [0.21, 11.56, 8.79], [4.79, 7.88, 8.8], [0.88, 6.48, 8.55], [3.68, 10.52, 9.07], [1.32, 8.92, 9.07], [1.13, 11.54, 10.15], [3.87, 7.9, 10.15], [2.5, 9.72, 10.65], [3.23, 6.48, 11.56], [3.17, 11.24, 11.92], [1.83, 8.19, 11.91], [0.89, 8.29, 13.24], [4.11, 11.15, 13.24], [4.85, 9.72, 13.24], [4.4, 7.19, 13.24], [0.6, 12.25, 13.24], [1.82, 8.19, 14.59], [3.19, 11.24, 14.59], [3.24, 6.48, 14.9], [2.5, 9.72, 15.89], [3.92, 8.0, 16.21], [1.08, 11.43, 16.21], [4.86, 11.53, 17.55], [0.14, 7.91, 17.55], [0.88, 6.48, 17.55], [3.67, 10.43, 17.55], [1.33, 9.01, 17.55], [1.08, 11.43, 18.9], [3.92, 8.0, 18.9], [2.5, 9.72, 19.21], [3.24, 6.48, 20.2], [3.19, 11.24, 20.52], [1.82, 8.19, 20.52], [0.89, 8.29, 21.86], [4.11, 11.15, 21.86], [4.85, 9.72, 21.86], [4.4, 7.19, 21.86], [0.6, 12.25, 21.86], [1.82, 8.2, 23.19], [3.19, 11.29, 23.2], [3.23, 6.47, 23.52], [2.51, 9.77, 24.43], [3.92, 8.13, 24.64], [1.13, 11.5, 24.92], [0.2, 11.56, 26.27], [0.18, 7.85, 25.91], [4.08, 12.94, 26.34], [3.74, 10.42, 26.13], [1.41, 8.89, 26.03], [1.12, 11.31, 27.59], [4.04, 7.77, 27.29], [2.6, 9.57, 27.62], [1.03, 16.2, 7.56], [2.48, 14.76, 7.45], [4.29, 17.64, 7.44], [3.44, 18.04, 8.79], [3.32, 14.36, 8.8], [4.12, 12.96, 8.55], [2.21, 17.0, 9.07], [4.56, 15.4, 9.07], [4.37, 18.01, 10.15], [2.4, 14.38, 10.15], [1.03, 16.2, 10.65], [1.77, 12.96, 11.56], [1.7, 17.72, 11.92], [0.36, 14.67, 11.91], [4.13, 14.77, 13.24], [2.64, 17.63, 13.24], [3.38, 16.2, 13.24], [2.94, 13.67, 13.24], [3.83, 18.73, 13.24], [0.35, 14.67, 14.59], [1.72, 17.72, 14.59], [1.77, 12.96, 14.9], [1.03, 16.2, 15.89], [2.45, 14.48, 16.21], [4.32, 17.91, 16.21], [3.4, 18.01, 17.55], [3.37, 14.39, 17.55], [4.12, 12.96, 17.55], [2.2, 16.91, 17.55], [4.57, 15.49, 17.55], [4.32, 17.91, 18.9], [2.45, 14.48, 18.9], [1.03, 16.2, 19.21], [1.77, 12.96, 20.2], [1.72, 17.72, 20.52], [0.35, 14.67, 20.52], [4.13, 14.77, 21.86], [2.64, 17.63, 21.86], [3.38, 16.2, 21.86], [2.94, 13.67, 21.86], [3.83, 18.73, 21.86], [0.34, 14.67, 23.21], [1.71, 17.71, 23.21], [1.75, 12.98, 23.53], [1.0, 16.17, 24.53], [2.39, 14.44, 24.91], [4.31, 17.84, 24.84], [3.35, 17.98, 26.17], [3.27, 14.34, 26.29], [2.43, 0.01, 25.92], [2.07, 16.97, 26.18], [4.46, 15.46, 26.19], [4.12, 17.93, 27.59], [2.33, 14.53, 27.6], [0.8, 16.27, 27.8], [4.35, 16.2, 40.52], [0.55, 18.6, 40.59], [2.01, 16.3, 39.74], [2.92, 18.69, 39.6], [0.3, 0.23, 38.1], [4.34, 17.2, 38.13], [2.61, 0.19, 37.16], [1.95, 17.25, 37.12], [4.28, 16.29, 35.69], [0.55, 18.76, 35.63], [1.97, 16.31, 34.69], [2.97, 18.69, 34.6], [0.35, 0.29, 33.17], [4.45, 17.24, 33.12], [2.69, 0.22, 32.1], [2.08, 17.28, 32.22], [4.6, 16.17, 30.64], [0.75, 18.8, 30.57], [2.29, 16.24, 29.95], [3.15, 18.6, 29.64], [4.28, 11.34, 40.52], [0.48, 13.74, 40.59], [1.93, 11.44, 39.74], [2.85, 13.84, 39.6], [0.53, 14.81, 38.1], [4.27, 12.34, 38.13], [2.84, 14.77, 37.16], [1.88, 12.39, 37.12], [4.2, 11.43, 35.69], [0.47, 13.9, 35.63], [1.89, 11.49, 34.66], [2.88, 13.85, 34.64], [0.58, 14.82, 33.16], [4.22, 12.37, 33.11], [2.9, 14.71, 32.14], [1.81, 12.37, 32.09], [4.01, 11.32, 30.68], [0.3, 13.68, 30.54], [1.57, 11.39, 29.52], [2.7, 13.72, 29.65], [4.2, 6.48, 40.52], [0.4, 8.88, 40.59], [1.86, 6.58, 39.74], [2.77, 8.98, 39.6], [0.45, 9.95, 38.1], [4.2, 7.49, 38.13], [2.76, 9.91, 37.16], [1.8, 7.53, 37.12], [4.13, 6.57, 35.69], [0.4, 9.04, 35.63], [1.81, 6.57, 34.71], [2.77, 8.98, 34.71], [0.4, 10.0, 33.24], [4.11, 7.5, 33.18], [2.7, 9.9, 32.3], [1.71, 7.51, 32.29], [4.11, 6.49, 30.8], [0.24, 8.95, 30.68], [3.14, 6.7, 28.58], [2.57, 8.79, 29.99], [4.13, 1.62, 40.52], [0.33, 4.02, 40.59], [1.78, 1.72, 39.74], [2.7, 4.12, 39.6], [0.38, 5.09, 38.1], [4.12, 2.63, 38.13], [2.69, 5.05, 37.16], [1.73, 2.67, 37.12], [4.05, 1.71, 35.69], [0.33, 4.18, 35.63], [1.76, 1.75, 34.65], [2.71, 4.1, 34.61], [0.33, 5.11, 33.21], [4.09, 2.64, 33.07], [2.59, 5.08, 32.12], [1.7, 2.66, 32.07], [4.11, 1.69, 30.56], [0.32, 4.22, 30.58], [1.78, 1.48, 29.45], [2.68, 3.98, 29.73]], "largest_force_eV_per_A": 0.046}, "notes_on_the_results": {"warnings": ["The joined cell has rearranged, moving an atom of Ga in PdGa by 1.7 Å, and another search could end elsewhere."]}, "run_times": ["structure search with the learned potential PET-MAD and D3 (245 atoms): 1,176 s on 16 vCPUs (AMD EPYC).", "r²SCAN+rVV10 potentials and edges of a bulk crystal in our DFT code (11 atoms): 7 s on 16 vCPUs (AMD EPYC).", "HSE06 band edges of a bulk crystal in our DFT code (11 atoms): 8 s on 16 vCPUs (AMD EPYC).", "r²SCAN+rVV10 relaxation of a slab in our DFT code, 3 runs (80 to 245 atoms): 220 to 2,709 s each on 16 vCPUs (AMD EPYC).", "r²SCAN+rVV10 single point of a slab in our DFT code (245 atoms): 561 s on 60 vCPUs (Intel Xeon).", "r²SCAN+rVV10 single point of a slab in our DFT code, 2 runs (80 to 165 atoms): 152 to 175 s each on 16 vCPUs (AMD EPYC)."]}